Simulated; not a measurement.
{"formula": "YAu2Al4Si", "space_group": "P4/nmm", "property": "Bader charges", "method": {"name": "r²SCAN, with Bader's analysis of the density", "program": "our DFT code", "known_error": "In our tests on over 100 crystals, our DFT code's and VASP's mean charges of an element differed by 0.01 e in the median, and by about 0.3 e at most, in perchlorates, where our DFT code's match a calculation with all the electrons."}, "notes": ["Sites are numbered by element in the order of the structure's list, and are given only where an element's atoms differ by 0.05 e or more.", "A Bader charge is not an oxidation state: in a salt it's usually smaller, and in an alloy it also counts how the atoms share the space.", "Our own script averages the atoms' charges, and gives any maximum of the density on a bond between two like atoms of a non-metal or metalloid to those atoms.", "Electrons between the atoms, as in an electride, count as an atom's unless the density has a maximum there.", "The values leave out spin–orbit coupling."], "values": {"mean_charges_e": {"Y": 1.75, "Au": -3.46, "Al": 1.81, "Si": -2.08}, "charges_of_unlike_sites_e": {"Au1": -3.82, "Au2": -3.1}, "mean_basin_volumes_Å3": {"Y": 16.2, "Au": 35.8, "Al": 7.8, "Si": 28.2}}, "structure": {"origin_choice": 2, "cell": {"a": 5.932, "c": 8.375}, "sites": [["Y", "2a", 0.75, 0.25, 0], ["Au", "2b", 0.75, 0.25, 0.5], ["Au", "2c", 0.25, 0.25, 0.1463], ["Al", "8j", 0.0009, 0.0009, 0.6805], ["Si", "2c", 0.25, 0.25, 0.8572]], "relaxed_in": "r²SCAN", "starting_structure": "a guess, made by putting other elements into another crystal's structure, and relaxing or resizing it with learned potentials"}, "ground_state": {"method": "r²SCAN", "program": "our DFT code", "energy_above_hull_meV_per_atom": 0, "magnetic_order": "none"}, "run_times": {"this_property": ["Our DFT code, r²SCAN single point with Bader charges (16 atoms, 294 k-points): 37 s on 4 vCPUs (AMD EPYC)."]}}